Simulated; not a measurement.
{"formula": "Ba(AsF6)2", "space_group": "P1", "property": "dielectric response", "method": {"name": "r²SCAN perturbation theory for the field, and r²SCAN+rVV10 finite displacements for the vibrations, at 0 K", "program": "dft", "known_error": "In our tests against measurements, in r²SCAN, electronic permittivities of main-group and closed-shell compounds were typically 4% too high (65 crystals), and static ones under 20 were 4% off (85, mostly measured at room temperature)."}, "notes": ["The indices and the reflectance, at normal incidence, hold well below the gap and above the vibrations, and the polarisability is by Clausius and Mossotti's relation. A single permittivity is a mean over directions, and the single index and the reflectance follow from the mean electronic permittivity. The principal indices are listed lowest first, and the birefringence is their spread.", "Tensors have x along a and y in the plane of a and b, and a Born tensor is that of the atom at its site's listed position, with a row for each direction of the field. An element's sites are numbered in the structure's order.", "The listed frequencies are harmonic, at Γ and transverse, with each degenerate set given once. Stability away from Γ wasn't calculated.", "The static permittivity is for a cell that keeps its shape, so it leaves out any part from a piezoelectric strain.", "The remaining notes are on the crystal's structure and ground state.", "The gap of a halide in r²SCAN+rVV10 is typically 25 to 35% too narrow, by our tests."], "caution": "The crystal's structure or ground state is in some doubt; see the notes after the results.", "structure": {"cell": {"a": 4.907, "b": 5.307, "c": 9.508, "alpha": 89.7, "beta": 104.37, "gamma": 117.48}, "sites": [["Ba", "1a", 0, 0, 0], ["As", "1a", 0.2495, 0.5433, 0.7354], ["As", "1a", 0.3627, 0.6747, 0.2629], ["F", "1a", 0.0426, 0.512, 0.0935], ["F", "1a", 0.3313, 0.8524, 0.8504], ["F", "1a", 0.1953, 0.2412, 0.6461], ["F", "1a", 0.1375, 0.4071, 0.348], ["F", "1a", 0.1862, 0.8836, 0.2862], ["F", "1a", 0.6294, 0.7476, 0.7139], ["F", "1a", 0.4489, 0.4612, 0.9035], ["F", "1a", 0.562, -0.0669, 0.1511], ["F", "1a", 0.5146, 0.4653, 0.2059], ["F", "1a", 0.676, 0.8453, 0.4116], ["F", "1a", 1.0668, 0.6446, 0.5895], ["F", "1a", 0.9018, 0.3549, 0.7907]], "relaxed_in": "r²SCAN+rVV10", "starting_structure": "a guess, made by putting other elements into another crystal's structure, and relaxing or resizing it with learned potentials"}, "values": {"static_permittivity": 4.54, "electronic_permittivity": 2.04, "ionic_permittivity": 2.5, "refractive_index": 1.43, "principal_refractive_indices": [1.423, 1.429, 1.436], "birefringence": 0.013, "reflectance_below_the_gap": 0.031, "electronic_polarisability_Å3_per_formula_unit": 13.0, "static_permittivity_tensor": [[4.88, 0, -0.22], [0, 4.89, 0.01], [-0.22, 0.01, 3.85]], "electronic_permittivity_tensor": [[2.03, 0, 0.01], [0, 2.06, 0], [0.01, 0, 2.03]], "born_charges_e": [{"site": "Ba", "mean": 2.6, "tensor": [[2.56, 0, 0.07], [0, 2.81, -0.01], [0.01, 0, 2.42]]}, {"site": "As1", "mean": 3.85, "tensor": [[3.77, 0, -0.04], [0.11, 3.84, -0.02], [0, 0.08, 3.94]]}, {"site": "As2", "mean": 3.85, "tensor": [[3.8, 0.02, -0.02], [-0.1, 3.82, -0.03], [0.02, -0.12, 3.93]]}, {"site": "F1", "mean": -0.98, "tensor": [[-0.82, 0.1, -0.23], [0.11, -1.05, -0.2], [-0.21, -0.16, -1.09]]}, {"site": "F2", "mean": -0.98, "tensor": [[-1.03, 0.23, 0.22], [0.21, -1.0, -0.36], [0.19, -0.35, -0.92]]}, {"site": "F3", "mean": -0.73, "tensor": [[-0.62, 0.13, 0.09], [0.14, -0.87, -0.14], [0.11, -0.2, -0.71]]}, {"site": "F4", "mean": -0.74, "tensor": [[-0.61, -0.14, 0.09], [-0.14, -0.88, 0.14], [0.11, 0.19, -0.73]]}, {"site": "F5", "mean": -0.85, "tensor": [[-1.02, 0.32, -0.06], [0.31, -0.79, 0.09], [-0.06, 0.09, -0.74]]}, {"site": "F6", "mean": -0.85, "tensor": [[-1.01, -0.33, -0.07], [-0.32, -0.8, -0.08], [-0.06, -0.08, -0.75]]}, {"site": "F7", "mean": -0.98, "tensor": [[-0.82, -0.09, -0.23], [-0.1, -1.04, 0.2], [-0.21, 0.17, -1.08]]}, {"site": "F8", "mean": -0.98, "tensor": [[-1.02, -0.22, 0.21], [-0.21, -1.01, 0.37], [0.18, 0.34, -0.91]]}, {"site": "F9", "mean": -0.87, "tensor": [[-0.95, 0.2, 0.14], [0.22, -0.91, -0.22], [0.15, -0.21, -0.74]]}, {"site": "F10", "mean": -0.72, "tensor": [[-0.64, -0.1, -0.17], [-0.08, -0.6, -0.13], [-0.2, -0.14, -0.93]]}, {"site": "F11", "mean": -0.73, "tensor": [[-0.65, 0.1, -0.15], [0.08, -0.6, 0.15], [-0.19, 0.16, -0.94]]}, {"site": "F12", "mean": -0.87, "tensor": [[-0.93, -0.22, 0.14], [-0.24, -0.93, 0.23], [0.14, 0.22, -0.74]]}], "infrared_active_frequencies_cm-1": [42, 50, 69, 85, 92, 94, 98, 105, 116, 120, 127, 145, 234, 236, 247, 249, 252, 257, 355, 357, 358, 363, 364, 367, 369, 376, 378, 393, 395, 414, 483, 494, 528, 538, 627, 645, 673, 674, 733, 739, 754, 778], "permittivity_that_each_adds": [0.05, 0.23, 0.29, 0.21, 0.01, 0.09, 0.17, 0.07, 0.06, 0.11, 0.17, 0.17, 0.0, 0.0, 0.0, 0.0, 0.0, 0.0, 0.02, 0.01, 0.03, 0.06, 0.06, 0.12, 0.04, 0.0, 0.06, 0.08, 0.09, 0.0, 0.02, 0.01, 0.03, 0.01, 0.04, 0.0, 0.06, 0.03, 0.02, 0.04, 0.04, 0.0], "other_optical_frequencies_cm-1": [], "highest_polar_longitudinal_frequency_cm-1": 784}, "ground_state": {"method": "r²SCAN+rVV10", "program": "dft", "energy_above_hull_meV_per_atom": 0, "magnetic_order": "none"}, "notes_on_the_results": {"notes": ["Light that passes straight through the layers has indices of 1.426 and 1.436, which differ by 0.010.", "For a field straight across the layers the static permittivity is 3.85. Of the 2.50 that the ions add to the mean permittivity, 0.29 comes from the vibration at 69 cm⁻¹ (kinetic energy 62% F, 23% Ba and 15% As), 0.23 from that at 50 cm⁻¹ (58% F, 28% As and 15% Ba) and 0.21 from that at 85 cm⁻¹ (70% F and 22% Ba). The polar vibrations' mean frequency, weighted by what each adds and taken over inverse squares, is 99 cm⁻¹. That leaves out those under 50 cm⁻¹, which together add only 0.05.", "The lowest optical vibration's kinetic energy is 65% F and 32% As, and the highest one's 76% F and 24% As.", "The remaining notes are on the crystal's structure and ground state.", "The crystal's relaxation moved far from the starting structure."]}, "run_times": {"this_property": ["r²SCAN+rVV10 finite-difference Γ-point phonons with their ground state (15 atoms, 60 k-points): 5.1 min on 16 vCPUs (Intel Xeon).", "r²SCAN DFPT permittivity and Born charges with their ground state (15 atoms, 60 k-points, further k-points of its own for the field's response): 21 s on 16 vCPUs (Intel Xeon).", "Together these used 87 vCPU-minutes."]}}